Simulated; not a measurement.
{"formula": "PtAt2Br2", "space_group": "Cmmm", "property": "a calculation that gave no result", "of": {"calculation": "an absorption spectrum with spin–orbit coupling", "settings": {"gap": "HSE06", "wavelength": 589, "thickness": 500}}, "method": {"name": "an absorption spectrum with spin–orbit coupling, for the crystal as relaxed in r²SCAN+rVV10", "program": "dft"}, "notes": ["The remaining notes are on the crystal's structure and ground state.", "Nearly all the compounds of At from which the hull is built are copies of like elements' compounds, so a missing competing phase is likelier than usual.", "Spin–orbit coupling, left out unless a result names it, is strong in At. In our r²SCAN tests it raised four astatides' formation energies by 0.2 eV per At atom, lowered KAtF₄'s by as much, and narrowed the astatides' gaps by up to 0.9 eV.", "The ground state's two gaps alone don't show whether spin–orbit coupling has inverted the bands.", "With spin–orbit coupling a gap in r²SCAN+rVV10 is usually too narrow, unless the bands are inverted, so it needn't be nearer the real one than the gap without."], "caution": "The crystal's structure or ground state is in some doubt; see the notes after the results.", "structure": {"cell": {"a": 8.359, "b": 9.146, "c": 4.094}, "sites": [["Pt", "2a", 0, 0, 0], ["At", "4j", 0, 0.2048, 0.5], ["Br", "4g", 0.2981, 0, 0]], "relaxed_in": "r²SCAN+rVV10", "starting_structure": "a guess, made by putting other elements into another crystal's structure, with its cell estimated from like compounds, by learned potentials and a fit to DFT's volumes"}, "ground_state": {"method": "r²SCAN+rVV10", "program": "dft", "energy_above_hull_meV_per_atom": 0, "magnetic_order": "none"}, "notes_on_the_results": {"notes": ["With spin–orbit coupling r²SCAN's bands have no gap, against 0.24 eV without it, and a metal's spectrum with the coupling hasn't been set up here.", "The remaining notes are on the crystal's structure and ground state.", "In r²SCAN+rVV10, a gap as narrow as this crystal's is often half the real one, or less."]}, "run_times": {"this_calculation": ["r²SCAN single point, 2 runs (5 atoms): 5 s (54 k-points) and 12 s (252 k-points) on 4 vCPUs (Intel Xeon).", "r²SCAN single point with band energies, 4 runs (5 atoms, 144 k-points): from 9 s (bands at 17 k-points) to 20 s (bands at 160 k-points) on 4 vCPUs (Intel Xeon), summing to 51 s.", "r²SCAN+SOC single point with band energies (5 atoms, 120 k-points, with a search for the band edges over many further k-points): 48 s on 16 vCPUs (Intel Xeon).", "Together these used 17 vCPU-minutes."]}}